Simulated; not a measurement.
{"material": "P4/mmm FePt(100) on F-43m BP(110)", "family": "metals on semiconductors and insulators", "design": {"substrate": "BP", "film": "FePt", "fit": 1}, "method": "One abrupt interface between two stoichiometric slabs in vacuum, at 0 K, with the film strained to the substrate. Each crystal was relaxed beforehand in r²SCAN+rVV10 in VASP. The learned potential PET-MAD ranked its faces and endings, and with D3 chose the arrangement, and but for a ferromagnet set the film's thinning and inner displacements and each slab's far face, which DFT holds as they are. r²SCAN+rVV10 in our DFT code (PAW, 480 eV, dipole correction) relaxed up to 6 Å on each side of the interface, and the same atoms of each slab alone, for up to three pairs of endings. The values are those of the pair with the highest work of separation less what its two cuts cost in the potential. Band edges are those of the unstrained bulk crystals in HSE06, plus any spin–orbit shift from r²SCAN in VASP, lined up by the atoms' potentials in each slab's middle, and followed to the interface along any field there.", "check_against_measurements": {"summary": "The barriers were compared with published measurements on 249 pairs, whatever face was measured and with a pair's two barriers related by its measured gap, and were 0.45 eV off for electrons and 0.53 for holes (root mean square), with the largest misses on wide gaps. Their differences between two substrates under one metal beat predicting none, though for electrons only narrowly without the gaps of over 5 eV, but those between two metals on one substrate didn't: they were 0.44 eV off against 0.38, though 70% of those measured at 0.2 eV or more had the right sign. The works were compared with those of 62 pairs, mostly from liquid drops on ceramics or glass and then raised by 28% (the median by which the solid metals' calculated surface energies exceed their liquids' measured surface tensions), and were 0.76 J/m² too high on average, most of all on nitrides, SiC and diamond, and their differences were worse than predicting none (1.04 against 0.54 J/m²). The dipole is unchecked. Where two metals' barriers were calculated to differ by 0.65 eV or more, the measured difference was typically a third of that, so a ranking of metals is the calculation's, and may not hold in real contacts. The 25 electron barriers that were calculated at 0.6 eV or less, with 1.5 eV or more for holes, were 0.5 eV too low on average. About a fifth of the library was added after this comparison: most of its magnets, ordered alloys and semimetals, every crystal of over 24 atoms, and those with Pr, Nd or a noble gas. Eleven electron barriers with those metals, seven of them Cr's, were then 0.77 eV off, or 0.43 without Cr on BN, which was 2.2 eV too low. Three more were stopped unfinished.", "properties": {"electron barrier": {"bar": "missed, with an error in a change of substrate of 0.63 eV, against a bar of 0.40 and 1.31 for predicting no change", "least_change_taken_as_resolved": "0.65 eV"}, "hole barrier": {"bar": "missed, with an error in a change of substrate of 0.80 eV, against a bar of 0.40 and 1.71 for predicting no change", "least_change_taken_as_resolved": "0.8 eV"}}, "failed": {"a barrier's change between two metals on one substrate": "an error of 0.44 eV, against a bar of 0.40 and 0.38 for predicting no change", "work of separation": "an error in a change of 1.04 J/m², against a bar of 0.45 and 0.54 for predicting no change"}}, "known_limit": "Against measurements of liquid metals on crystals with a gap, this method's works of separation did worse than predicting no change. They are those of ideal, clean faces, and can be many times the measured ones, above all on diamond, SiC and nitrides. Where a line on other endings gives only their values, their warnings weren't printed. Such an ending may have a field, charge in its bands, next to no gap or rearranged atoms, as about half of those in a test of junctions did. Our DFT code often warns that a k-mesh, which is shifted off Γ, lacks the crystal's symmetry. For 107 bulk crystals with that warning, the HSE06 gaps were within 0.1 eV of VASP's. Its effect on the slabs is untested.", "warnings": ["Nothing tests whether the two crystals would react, or whether this interface could be grown. Other faces, endings or oxygen contents can give very different values."], "substrate": {"formula": "BP", "space_group": "F-43m", "lattice_lengths_A": [4.527, 4.527, 4.527], "face": "(110)", "cells_in_the_ending": 1, "outer_planes_before_relaxing": "BP, BP at 1.6 Å", "hse06_gap_eV": 1.95, "spin_orbit_coupling_included": false, "bare_ionisation_energy_eV": 6.09, "bare_electron_affinity_eV": 4.14}, "film": {"formula": "FePt", "space_group": "P4/mmm", "lattice_lengths_A": [2.727, 2.727, 3.709], "face": "(100)", "cells_in_the_ending": 1, "outer_planes_before_relaxing": "Pt, Fe at 1.4 Å, Pt at 2.7 Å", "bare_work_function_eV": 4.99}, "fit": "3 cells of FePt(100) on 2 of BP(110), with [011] along [001], in 29.0 Å² and 86 atoms; the film is strained by −0.4% and −4.2% in the plane and +2.5% along its normal", "values": {"electron_barrier_eV": 1.46, "hole_barrier_eV": 0.49, "work_of_separation_J_per_m2": 3.29, "shortest_distance_across_A": 2.14, "interface_dipole_eV": -0.61}, "standard_errors": {}, "definitions": {"electron_barrier_eV": "The substrate's conduction edge less the Fermi level.", "hole_barrier_eV": "The Fermi level less the substrate's valence edge.", "work_of_separation_J_per_m2": "The energy to part the interface into two relaxed slabs, with the film still strained.", "shortest_distance_across_A": "The shortest distance between an atom of the substrate and one of the film.", "interface_dipole_eV": "How far joining raises the film's levels against the substrate's, from where a common vacuum level puts them."}, "search": ["the learned potential PET-MAD, with D3's dispersion, relaxed 32 placings of 2 pairs of endings, and has a work of separation of 3.33 J/m² for this one", "BP ends, before relaxing and in one cell of its face, in BP, BP at 1.6 Å", "FePt ends, before relaxing and in one cell of its face, in Pt, Fe at 1.4 Å, Pt at 2.7 Å", "the potential has no spin, and was given Cr in place of Fe", "in the search, ferromagnetic FePt kept its bulk's structure throughout"], "other_endings": ["in the same DFT with FePt ending in Fe, Pt at 1.4 Å, Fe at 2.7 Å, which ranks 0.89 J/m² behind: electron barrier 1.20 eV, hole barrier 0.75 eV, dipole −1.49 eV and work of separation 2.40 J/m²"], "bonding": "shortest distance across 2.14 Å (Pt–B, the film's atom first); contacts within 1.17 times their covalent radii and 0.7 Å of both atoms' shortest: Pt–B 6.9 per nm² at 2.14–2.29 Å, Pt–P 6.9 per nm² at 2.29–2.33 Å", "structure": {"cell_A": [[0.0, 4.527, 0.0], [-6.402, 0.0, 0.0], [0.0, 0.0, 50.4]], "symbols": "B P B P B P B P B P B P B P B P B P B P B P B P B P B P B P B P B P B P B P B P B P B P B P B P B P B P B P B P Fe Pt Fe Pt Fe Pt Fe Pt Fe Pt Fe Pt Fe Pt Fe Pt Fe Pt Fe Pt Fe Pt Fe Pt Fe Pt Fe Pt Fe Pt", "substrate_atoms": 56, "positions_from_the_learned_potential_A": [[-1.6, 2.03, 7.94], [-3.2, 1.09, 7.47], [-3.2, 0.0, 9.19], [-1.6, 3.43, 9.21], [-1.6, 2.26, 10.82], [-3.2, 1.13, 10.81], [-3.2, 0.0, 12.41], [-1.6, 3.4, 12.41], [-1.6, 2.26, 14.01], [-3.2, 1.13, 14.01], [-3.2, 0.0, 15.61], [-1.6, 3.4, 15.61], [-1.6, 2.26, 17.21], [-3.2, 1.13, 17.21], [-3.2, 0.0, 18.81], [-1.6, 3.4, 18.81], [-1.6, 2.26, 20.41], [-3.2, 1.13, 20.41], [-3.2, 0.0, 22.02], [-1.6, 3.4, 22.02], [-1.6, 2.26, 23.61], [-3.2, 1.13, 23.62], [-3.2, 0.0, 25.22], [-1.6, 3.4, 25.2], [-1.59, 2.26, 26.78], [-3.19, 1.16, 26.84], [-3.21, 4.42, 28.28], [-1.57, 3.42, 28.37], [-4.8, 2.03, 7.94], [-6.4, 1.09, 7.47], [-6.4, 0.0, 9.19], [-4.8, 3.43, 9.21], [-4.8, 2.26, 10.82], [-6.4, 1.13, 10.81], [0.0, 0.0, 12.41], [-4.8, 3.4, 12.41], [-4.8, 2.26, 14.01], [0.0, 1.13, 14.01], [0.0, 0.0, 15.61], [-4.8, 3.4, 15.61], [-4.8, 2.26, 17.21], [0.0, 1.13, 17.21], [0.0, 0.0, 18.81], [-4.8, 3.4, 18.81], [-4.8, 2.26, 20.41], [0.0, 1.13, 20.41], [0.0, 0.0, 22.02], [-4.8, 3.4, 22.02], [-4.8, 2.26, 23.61], [-6.4, 1.13, 23.61], [-0.0, 4.52, 25.2], [-4.8, 3.39, 25.21], [-4.81, 2.21, 26.78], [-0.01, 1.13, 26.8], [-6.39, 0.03, 28.38], [-4.84, 3.42, 28.3], [-6.05, 3.11, 42.93], [-6.05, 0.85, 41.54], [-6.05, 3.11, 40.14], [-6.05, 0.85, 38.74], [-6.05, 3.11, 37.34], [-6.05, 0.85, 35.95], [-6.05, 3.11, 34.55], [-6.05, 0.85, 33.15], [-6.05, 3.11, 31.75], [-6.05, 0.85, 30.36], [-1.78, 0.1, 42.93], [-1.78, 2.36, 41.54], [-1.78, 0.1, 40.14], [-1.78, 2.36, 38.74], [-1.78, 0.1, 37.34], [-1.78, 2.36, 35.95], [-1.78, 0.1, 34.55], [-1.78, 2.36, 33.15], [-1.78, 0.1, 31.75], [-1.78, 2.36, 30.36], [-3.91, 1.61, 42.93], [-3.91, 3.87, 41.54], [-3.91, 1.61, 40.14], [-3.91, 3.87, 38.74], [-3.91, 1.61, 37.34], [-3.91, 3.87, 35.95], [-3.91, 1.61, 34.55], [-3.91, 3.87, 33.15], [-3.91, 1.61, 31.75], [-3.91, 3.87, 30.36]], "relaxed_positions_A": [[-1.6, 2.03, 7.94], [-3.2, 1.09, 7.47], [-3.2, 0.0, 9.19], [-1.6, 3.43, 9.21], [-1.6, 2.26, 10.82], [-3.2, 1.13, 10.81], [-3.2, 0.0, 12.41], [-1.6, 3.4, 12.41], [-1.6, 2.26, 14.01], [-3.2, 1.13, 14.01], [-3.2, 0.0, 15.61], [-1.6, 3.4, 15.61], [-1.6, 2.26, 17.21], [-3.2, 1.13, 17.21], [-3.2, 0.0, 18.81], [-1.6, 3.4, 18.81], [-1.6, 2.26, 20.41], [-3.2, 1.13, 20.41], [-3.2, 0.0, 22.02], [-1.6, 3.4, 22.02], [-1.6, 2.26, 23.61], [-3.2, 1.13, 23.62], [-3.2, -0.0, 25.23], [-1.6, 3.4, 25.21], [-1.59, 2.26, 26.79], [-3.18, 1.15, 26.85], [-3.2, 4.42, 28.29], [-1.58, 3.4, 28.38], [-4.8, 2.03, 7.94], [-6.4, 1.09, 7.47], [-6.4, 0.0, 9.19], [-4.8, 3.43, 9.21], [-4.8, 2.26, 10.82], [-6.4, 1.13, 10.81], [0.0, 0.0, 12.41], [-4.8, 3.4, 12.41], [-4.8, 2.26, 14.01], [0.0, 1.13, 14.01], [0.0, 0.0, 15.61], [-4.8, 3.4, 15.61], [-4.8, 2.26, 17.21], [0.0, 1.13, 17.21], [0.0, 0.0, 18.81], [-4.8, 3.4, 18.81], [-4.8, 2.26, 20.41], [0.0, 1.13, 20.41], [0.0, 0.0, 22.02], [-4.8, 3.4, 22.02], [-4.8, 2.26, 23.62], [-6.4, 1.13, 23.62], [0.0, 4.52, 25.21], [-4.8, 3.39, 25.23], [-4.8, 2.2, 26.81], [-0.01, 1.12, 26.81], [-6.41, 0.0, 28.38], [-4.84, 3.43, 28.32], [-6.05, 3.12, 42.9], [-6.05, 0.86, 41.5], [-6.05, 3.12, 40.1], [-6.05, 0.86, 38.71], [-6.05, 3.12, 37.31], [-6.05, 0.86, 35.91], [-6.05, 3.13, 34.54], [-6.02, 0.89, 33.15], [-6.1, 3.16, 31.69], [-6.09, 0.86, 30.32], [-1.78, 0.1, 42.9], [-1.78, 2.36, 41.5], [-1.78, 0.1, 40.1], [-1.78, 2.36, 38.71], [-1.78, 0.1, 37.31], [-1.78, 2.36, 35.91], [-1.77, 0.08, 34.54], [-1.8, 2.32, 33.16], [-1.72, 0.08, 31.72], [-1.8, 2.36, 30.4], [-3.91, 1.61, 42.9], [-3.91, 3.87, 41.5], [-3.91, 1.61, 40.1], [-3.91, 3.87, 38.71], [-3.91, 1.61, 37.31], [-3.91, 3.87, 35.91], [-3.92, 1.61, 34.57], [-3.91, 3.88, 33.14], [-3.94, 1.61, 31.73], [-3.91, 3.91, 30.4]], "largest_force_eV_per_A": 0.069}, "run_times": ["structure search with the learned potential PET-MAD and D3 (86 atoms): 221 s on 16 vCPUs (AMD EPYC).", "r²SCAN+rVV10 potentials and edges of a bulk crystal in our DFT code (2 atoms): 6 s on 16 vCPUs (Intel Xeon).", "HSE06 band edges of a bulk crystal in our DFT code (2 atoms): 7 s on 16 vCPUs (Intel Xeon).", "r²SCAN+rVV10 relaxation of a slab in our DFT code, 5 runs (30 to 86 atoms): 39 to 907 s each on 16 vCPUs (AMD EPYC, Intel Xeon).", "r²SCAN+rVV10 single point of a slab in our DFT code, 5 runs (30 to 86 atoms): 27 to 411 s each on 16 vCPUs (AMD EPYC, Intel Xeon)."]}